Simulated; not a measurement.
{"formula": "Fr2HfTe3O12", "space_group": "R-3m", "property": "orbital make-up of the electronic states", "method": {"name": "r²SCAN, with Löwdin's projections of the states", "program": "our DFT code", "known_error": "In our tests on 61 crystals, our DFT code and VASP agreed within 0.05 eV on a centre and 1 point on a share nine times in ten, but another choice of orbitals often changes a share by 10 to 60% of itself, and typically moves a centre by 0.1 eV, or by 0.3 for an early metal's d and 0.7 for a metal's p."}, "notes": ["Our DFT code projects the states on free atoms' orbitals, made orthogonal by Löwdin's method, and our own script averages over energy, so counts and shares are approximate.", "A shell's centre is the mean energy of the middle 80% of its filled states, over all its element's atoms, and its marks are the means around their 10% and 90% points. Its count includes its share of the bonds, so a formally empty shell has one too.", "What a shell has below the lowest energy that is counted, as in the 2s bands of N, O and F, is left out, so its count can be short.", "Energies are from the valence-band top, and states are counted down to −12 eV, or −17 for Te 5s. A shell may have gaps between its marks, so its centre is a mean and needn't be a level. Weight in a distant band can pull a mark far out, and the centre too.", "The shares of the highest filled and the lowest empty state are means over any states that are degenerate with them. Those within 0.3 eV can differ, since a flatter band nearby can outweigh that state.", "The rest of the states lies in shells that aren't named, such as most elements' outer s, or in no orbital, as between the atoms. Most metals' empty p shells aren't projected on, so their neighbours' counts and shares take in part of that weight.", "These states are calculated without spin–orbit coupling, which would split Hf 5d and Te 5p.", "The remaining notes are on the crystal's structure and ground state.", "Nearly all the compounds of Fr from which the hull is built are copies of like elements' compounds, so a missing competing phase is likelier than usual.", "The gap in r²SCAN is typically 20 to 30% too narrow, by our tests."], "structure": {"cell": {"a": 7.273, "c": 18.223}, "sites": [["Fr", "6c", 0, 0, 0.3736], ["Hf", "3a", 0, 0, 0], ["Te", "9d", 0.5, 0, 0.5], ["O", "18h", 0.1299, 0.8701, 0.1882], ["O", "18h", 0.1324, 0.8676, 0.9333]], "relaxed_in": "r²SCAN", "starting_structure": "a guess, made by putting other elements into another crystal's structure, with its cell estimated from like compounds, by learned potentials and a fit to DFT's volumes"}, "values": {"filled_shells": {"Hf 5d": {"electrons_per_atom": 1.7, "centre_eV": -3.11, "lower_mark_eV": -6.1, "upper_mark_eV": -1.0}, "Te 5s": {"electrons_per_atom": 0.7, "centre_eV": -9.71, "lower_mark_eV": -10.9, "upper_mark_eV": -6.3}, "Te 5p": {"electrons_per_atom": 1.3, "centre_eV": -5.57, "lower_mark_eV": -8.2, "upper_mark_eV": -3.1}, "O 2p": {"electrons_per_atom": 5.0, "centre_eV": -2.19, "lower_mark_eV": -6.1, "upper_mark_eV": -0.4}}, "shares_within_0.3_eV_of_the_valence_band_top_percent": {"O 2p": 97, "Hf 5d": 1, "the rest": 2}, "shares_within_0.3_eV_of_the_conduction_band_bottom_percent": {"O 2p": 40, "Te 5s": 33, "Hf 5d": 6, "the rest": 21}, "shares_of_the_highest_filled_state_percent": {"O 2p": 98, "the rest": 1}, "shares_of_the_lowest_empty_state_percent": {"O 2p": 38, "Te 5s": 33, "Hf 5d": 5, "the rest": 23}}, "ground_state": {"method": "r²SCAN", "program": "our DFT code", "energy_above_hull_meV_per_atom": 0, "magnetic_order": "none"}, "run_times": {"this_property": ["Our DFT code, r²SCAN single point with density of states (18 atoms, 5×5×5 k-mesh, 10×10×10 k-mesh for the density of states): 16 s on 16 vCPUs (AMD EPYC)."]}}